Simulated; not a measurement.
{"material": "P4/mbm RbAlF₄(001) on Pm-3m Na₃OCl(100)", "family": "junctions of semiconductors and insulators", "design": {"substrate": "Na3OCl", "film": "RbAlF4", "fit": 1}, "method": "One abrupt interface between two stoichiometric slabs in vacuum, at 0 K, with the film strained to the substrate. Indices are on the axes of each space group's standard setting. Each crystal was relaxed beforehand in r²SCAN+rVV10 in VASP. The learned potential PET-MAD ranked its faces and endings, and with D3 chose the arrangement, and but for magnetic metals and some other magnets set the film's thinning and inner displacements and each slab's far face, which DFT holds as they are. r²SCAN+rVV10 in our DFT code (PAW, 480 eV, dipole correction) relaxed up to 6 Å on each side of the interface, and the same atoms of each slab alone, for up to three pairs of endings. The values are those of the pair with the highest work of separation less the cost of its two cuts, which is the potential's less what the bare slabs gain in DFT. Band edges are those of the unstrained bulk crystals in HSE06, plus any spin–orbit shift from r²SCAN in VASP, lined up by the atoms' potentials in each slab's middle, and followed to the interface along any field there.", "check_against_measurements": {"summary": "The valence offsets were compared with published measurements on 103 pairs, whatever face was measured, and the conduction offsets on 40, many of them derived from measured gaps. They were 0.91 and 0.93 eV off (root mean square). Half of the valence offsets were within 0.38 eV, but 19 missed by over 1 eV, and the worst by 3.9 eV. Sorted afterwards, those with a face that is said to be made neutral by a partly filled plane, or with a warning of a field, did no better than predicting no change, and those with a gap of over 6 eV were about 1.2 eV off. The work and the dipole are unchecked. About a fifth of the library was added after this comparison: most of its magnets, ordered alloys and semimetals, every crystal of over 24 atoms, and those with Pr, Nd or a noble gas.", "properties": {"valence offset": {"bar": "missed, with a mean error in a change of 0.92 eV, against a bar of 0.35 and 1.76 for predicting no change", "least_change_taken_as_resolved": "0.95 eV"}, "conduction offset": {"bar": "missed, with a mean error in a change of 0.70 eV, against a bar of 0.35 and 1.42 for predicting no change", "least_change_taken_as_resolved": "0.95 eV"}}}, "warnings": ["Nothing tests how far the two crystals would react in time, or whether this interface could be grown. Other faces, endings or oxygen contents can give very different values."], "caution": "Some of these results are doubtful; see the notes after them.", "substrate": {"formula": "Na3OCl", "space_group": "Pm-3m", "lattice_lengths_A": [4.433, 4.433, 4.433], "face": "(100)", "cells_in_the_ending": 1, "outer_planes_before_relaxing": "Na₂O, NaCl at 2.2 Å", "on_the_relaxed_bare_face": "each element's outermost atom lies at a depth of 0.0 Å for Na, 0.1 Å for O and 2.2 Å for Cl", "hse06_gap_eV": 3.66, "r2scan_rvv10_gap_without_spin_orbit_coupling_eV": 2.75, "spin_orbit_coupling_included": false, "bare_ionisation_energy_eV": 5.16, "bare_electron_affinity_eV": 1.5}, "film": {"formula": "RbAlF4", "space_group": "P4/mbm", "lattice_lengths_A": [5.074, 5.074, 6.233], "face": "(001)", "cells_in_the_ending": 1, "outer_planes_before_relaxing": "Rb, F₂ at 1.4 Å (the cut goes through a plane of Rb₂, and leaves it partly filled, with Rb)", "on_the_relaxed_bare_face": "each element's outermost atom lies at a depth of 0.0 Å for Rb, 0.9 Å for F and 2.7 Å for Al", "note": "The lattice lengths are the unstrained crystal's, and the bare levels the strained film's.", "hse06_gap_eV": 9.66, "r2scan_rvv10_gap_without_spin_orbit_coupling_eV": 8.23, "spin_orbit_coupling_included": true, "bare_ionisation_energy_eV": 7.09, "bare_electron_affinity_eV": -2.57}, "fit": "4 cells of RbAlF₄(001) on 5 of Na₃OCl(100), with [010] along [012], in 98.2 Å² and 269 atoms; the film is strained by −2.3% and −2.3% in the plane and +1.6% along its normal", "values": {"valence_offset_eV": -5.0, "conduction_offset_eV": 1.0, "work_of_separation_J_per_m2": 0.26, "shortest_distance_across_A": 2.26, "interface_dipole_eV": -3.07, "alignment": "straddling (type I), with the lower conduction edge in Na₃OCl and the higher valence edge in Na₃OCl"}, "standard_errors": {}, "definitions": {"valence_offset_eV": "The film's valence edge less the substrate's.", "conduction_offset_eV": "The film's conduction edge less the substrate's.", "work_of_separation_J_per_m2": "The energy to part the interface into two relaxed slabs, with the film still strained.", "shortest_distance_across_A": "The shortest distance between an atom of the substrate and one of the film.", "interface_dipole_eV": "How far joining raises the film's levels against the substrate's, from where a common vacuum level puts them."}, "search": ["the learned potential PET-MAD, with D3's dispersion, relaxed 32 placings of 2 pairs of endings, and has a work of separation of 0.36 J/m² for this one", "Na₃OCl ends, before relaxing and in one cell of its face, in Na₂O, NaCl at 2.2 Å", "RbAlF₄ ends, before relaxing and in one cell of its face, in Rb, F₂ at 1.4 Å (the cut goes through a plane of Rb₂, and leaves it partly filled, with Rb)"], "other_endings": ["in the same DFT with Na₃OCl ending in NaCl, Na₂O at 2.2 Å, which ranks 0.13 J/m² behind: valence offset −3.49 eV, conduction offset +2.51 eV, dipole −0.95 eV and work of separation 0.11 J/m², with a bare ionisation energy of 4.55 eV for Na₃OCl and Rb–Cl nearest across (its joined cell's furthest atom, of Rb, moved 0.62 Å)"], "bonding": "shortest distance across 2.26 Å (F–Na, the film's atom first); contacts within 1.17 times their covalent radii and 0.7 Å of both atoms' shortest: F–Na 7.1 per nm² at 2.26–2.43 Å, Rb–O 4.1 per nm² at 2.67–2.79 Å, Rb–Na 8.1 per nm² at 3.11–3.42 Å", "structure": {"cell_A": [[4.433, 8.865, 0.0], [-8.865, 4.433, 0.0], [0.0, 0.0, 53.76]], "symbols": "Na Cl Na Na O Na Cl Na Na O Na Cl Na Na O Na Cl Na Na O Na Cl Na Na O Na Cl Na Na O Na Cl Na Na O Na Cl Na Na O Na Cl Na Na O Na Cl Na Na O Na Cl Na Na O Na Cl Na Na O Na Cl Na Na O Na Cl Na Na O Na Cl Na Na O Na Cl Na Na O Na Cl Na Na O Na Cl Na Na O Na Cl Na Na O Na Cl Na Na O Na Cl Na Na O Na Cl Na Na O Na Cl Na Na O Na Cl Na Na O Na Cl Na Na O Rb F F Al Al F F F F F F Rb Rb F F Al Al F F F F F F Rb Rb F F Al Al F F F F F F Rb Rb F F Al Al F F F F F F Rb Rb F F Al Al F F F F F F Rb Rb F F Al Al F F F F F F Rb Rb F F Al Al F F F F F F Rb Rb F F Al Al F F F F F F Rb Rb F F Al Al F F F F F F Rb Rb F F Al Al F F F F F F Rb Rb F F Al Al F F F F F F Rb Rb F F Al Al F F F F F F Rb", "substrate_atoms": 125, "positions_from_the_learned_potential_A": [[-2.22, 6.65, 6.68], [-4.44, 4.43, 6.79], [-4.43, 6.65, 8.87], [-2.23, 4.43, 8.88], [-2.22, 6.65, 8.86], [-2.22, 6.64, 11.08], [-4.44, 4.44, 11.08], [-4.43, 6.65, 13.29], [-2.22, 4.43, 13.29], [-2.22, 6.65, 13.29], [-2.22, 6.65, 15.51], [-4.43, 4.43, 15.51], [-4.43, 6.65, 17.73], [-2.22, 4.43, 17.73], [-2.22, 6.65, 17.73], [-2.22, 6.65, 19.94], [-4.43, 4.43, 19.94], [-4.43, 6.65, 22.16], [-2.22, 4.43, 22.16], [-2.22, 6.65, 22.16], [-2.1, 6.64, 24.34], [-4.42, 4.39, 24.13], [-4.45, 7.19, 26.34], [-2.88, 4.45, 26.44], [-2.27, 6.63, 26.54], [-2.22, 11.08, 6.68], [-4.44, 8.87, 6.79], [-4.43, 11.09, 8.87], [-2.23, 8.87, 8.88], [-2.22, 11.08, 8.86], [-2.22, 11.08, 11.08], [-4.44, 8.87, 11.08], [-4.43, 11.08, 13.29], [-2.22, 8.87, 13.29], [-2.22, 11.08, 13.29], [-2.22, 11.08, 15.51], [-4.43, 8.87, 15.51], [-4.43, 11.08, 17.73], [-2.22, 8.87, 17.73], [-2.22, 11.08, 17.73], [-2.22, 11.08, 19.94], [-4.43, 8.87, 19.94], [-4.43, 11.08, 22.16], [-2.22, 8.87, 22.16], [-2.22, 11.08, 22.16], [-1.87, 10.92, 24.41], [-4.48, 8.91, 24.14], [-4.52, 11.03, 26.17], [-1.74, 8.81, 26.67], [-2.29, 10.97, 26.58], [-6.65, 6.65, 6.68], [4.42, 8.87, 6.79], [-0.0, 2.22, 8.87], [-6.66, 4.43, 8.88], [-6.65, 6.65, 8.86], [-6.65, 6.64, 11.08], [-0.0, 0.01, 11.08], [-0.0, 2.22, 13.29], [-6.65, 4.43, 13.29], [-6.65, 6.65, 13.29], [-6.65, 6.65, 15.51], [0.0, 0.0, 15.51], [-0.0, 2.22, 17.73], [-6.65, 4.43, 17.73], [-6.65, 6.65, 17.73], [-6.65, 6.65, 19.94], [0.0, 0.0, 19.94], [-0.0, 2.22, 22.16], [-6.65, 4.43, 22.16], [-6.65, 6.65, 22.16], [-6.68, 6.89, 24.38], [4.32, 8.91, 24.38], [0.08, 2.22, 26.33], [-6.63, 4.3, 26.26], [-6.55, 6.5, 26.54], [2.22, 6.65, 6.68], [-0.01, 4.43, 6.79], [-0.0, 6.65, 8.87], [2.2, 4.43, 8.88], [2.22, 6.65, 8.86], [2.21, 6.64, 11.08], [-0.0, 4.44, 11.08], [-0.0, 6.65, 13.29], [2.22, 4.43, 13.29], [2.22, 6.65, 13.29], [2.22, 6.65, 15.51], [-0.0, 4.43, 15.51], [-0.0, 6.65, 17.73], [2.22, 4.43, 17.73], [2.22, 6.65, 17.73], [2.22, 6.65, 19.94], [-0.0, 4.43, 19.94], [-0.0, 6.65, 22.16], [2.22, 4.43, 22.16], [2.22, 6.65, 22.16], [2.09, 6.31, 24.45], [-0.02, 4.44, 24.21], [-0.08, 6.09, 26.62], [2.24, 4.89, 28.76], [2.11, 6.65, 26.72], [-2.22, 2.22, 6.68], [-0.01, 8.87, 6.79], [-4.43, 2.22, 8.87], [2.2, 8.87, 8.88], [-2.22, 2.22, 8.86], [-2.22, 2.21, 11.08], [-0.0, 8.87, 11.08], [0.0, 11.08, 13.29], [2.22, 8.87, 13.29], [-2.22, 2.22, 13.29], [-2.22, 2.22, 15.51], [-0.0, 8.87, 15.51], [0.0, 11.08, 17.73], [2.22, 8.87, 17.73], [-2.22, 2.22, 17.73], [-2.22, 2.22, 19.94], [-0.0, 8.87, 19.94], [0.0, 11.08, 22.16], [2.22, 8.87, 22.16], [-2.22, 2.22, 22.16], [-2.48, 2.26, 24.41], [0.03, 8.81, 24.2], [-4.39, 2.32, 28.78], [2.04, 8.95, 26.21], [-2.21, 2.3, 26.65], [-2.21, 6.84, 47.08], [-3.32, 4.62, 46.18], [0.0, 5.73, 46.18], [-3.32, 4.62, 44.4], [0.01, 5.73, 44.4], [0.97, 4.2, 44.41], [-0.96, 7.26, 44.41], [1.54, 6.68, 44.4], [-1.52, 4.78, 44.4], [-3.32, 4.62, 42.63], [0.01, 5.73, 42.63], [-2.2, 6.84, 41.21], [-1.1, 3.51, 41.21], [-3.31, 4.62, 39.82], [0.01, 5.73, 39.82], [-3.31, 4.62, 38.04], [0.01, 5.73, 38.04], [0.96, 4.2, 38.04], [-0.93, 7.26, 38.04], [1.54, 6.68, 38.04], [-1.52, 4.78, 38.04], [-3.31, 4.62, 36.27], [0.01, 5.73, 36.27], [-2.2, 6.84, 34.87], [-1.1, 3.51, 34.87], [-3.18, 4.93, 33.32], [-0.26, 5.8, 33.31], [-3.35, 4.63, 31.6], [-0.0, 5.73, 31.57], [0.92, 4.21, 31.83], [-0.89, 7.27, 31.25], [1.51, 6.68, 31.81], [-1.56, 4.82, 31.3], [-3.56, 4.17, 29.87], [0.37, 5.59, 29.8], [-1.09, 3.44, 28.93], [-4.43, 2.4, 47.08], [-1.1, 9.06, 46.18], [-2.21, 1.3, 46.18], [-1.1, 9.06, 44.4], [-2.21, 1.3, 44.4], [3.19, 8.64, 44.41], [-3.17, 2.82, 44.41], [-0.68, 2.25, 44.4], [0.69, 9.21, 44.4], [-1.1, 9.05, 42.63], [-2.21, 1.3, 42.63], [-4.42, 2.4, 41.21], [1.12, 7.95, 41.21], [-1.1, 9.06, 39.82], [-2.2, 1.3, 39.82], [-1.1, 9.06, 38.04], [-2.2, 1.3, 38.04], [3.17, 8.63, 38.04], [-3.15, 2.83, 38.04], [-0.67, 2.24, 38.04], [0.7, 9.22, 38.04], [-1.1, 9.05, 36.27], [-2.2, 1.3, 36.27], [-4.42, 2.4, 34.87], [1.12, 7.95, 34.87], [-1.25, 8.87, 33.32], [-2.11, 1.16, 33.46], [-1.12, 9.05, 31.57], [-2.25, 1.31, 31.72], [3.09, 8.61, 31.42], [-3.15, 2.86, 32.01], [-0.71, 2.24, 31.62], [0.66, 9.2, 31.78], [-0.95, 9.34, 29.79], [-2.52, 1.53, 29.98], [1.3, 8.02, 29.04], [2.22, 4.62, 47.08], [1.11, 2.41, 46.18], [-4.43, 7.94, 46.18], [1.12, 2.41, 44.4], [-4.43, 7.95, 44.4], [-3.46, 6.42, 44.41], [-5.39, 9.47, 44.41], [-2.89, 8.9, 44.4], [-5.96, 7.0, 44.4], [1.12, 2.41, 42.63], [-4.42, 7.95, 42.63], [2.23, 4.62, 41.21], [-5.53, 5.73, 41.21], [1.12, 2.41, 39.82], [-4.42, 7.95, 39.82], [1.12, 2.41, 38.04], [-4.42, 7.95, 38.04], [-3.48, 6.41, 38.04], [-5.37, 9.48, 38.04], [-2.89, 8.89, 38.04], [-5.95, 7.0, 38.04], [1.12, 2.41, 36.27], [-4.42, 7.95, 36.27], [2.23, 4.62, 34.87], [-5.53, 5.73, 34.87], [1.05, 2.36, 33.48], [-4.16, 7.79, 33.32], [1.1, 2.42, 31.71], [-4.46, 7.95, 31.6], [-3.6, 6.39, 31.18], [-5.34, 9.49, 32.02], [-2.91, 8.87, 31.35], [-5.97, 7.0, 31.79], [1.18, 2.57, 29.95], [-4.85, 8.22, 29.87], [-5.54, 5.82, 28.97], [0.01, 0.19, 47.08], [3.33, 6.84, 46.18], [-6.65, 3.51, 46.18], [3.33, 6.84, 44.4], [-6.64, 3.51, 44.4], [-1.25, 10.85, 44.41], [-7.61, 5.04, 44.41], [-5.11, 4.46, 44.4], [-3.74, 11.43, 44.4], [3.33, 6.84, 42.63], [-6.64, 3.52, 42.63], [0.01, 0.19, 41.21], [-3.31, 10.16, 41.21], [3.34, 6.84, 39.82], [-6.64, 3.51, 39.82], [3.34, 6.84, 38.04], [-6.64, 3.51, 38.04], [-1.26, 10.85, 38.04], [-7.58, 5.05, 38.04], [-5.1, 4.46, 38.04], [-3.74, 11.43, 38.04], [3.34, 6.84, 36.27], [-6.64, 3.52, 36.27], [0.01, 0.19, 34.87], [-3.31, 10.16, 34.87], [3.37, 7.04, 33.47], [-6.74, 3.5, 33.47], [3.31, 6.83, 31.73], [-6.64, 3.52, 31.71], [-1.28, 10.83, 31.79], [-7.61, 5.05, 31.62], [-5.13, 4.49, 31.86], [-3.77, 11.46, 31.56], [3.18, 6.5, 29.99], [-6.42, 3.49, 29.93], [-3.34, 10.33, 28.97]], "relaxed_positions_A": [[-2.22, 6.65, 6.68], [-4.44, 4.43, 6.79], [-4.43, 6.65, 8.87], [-2.23, 4.43, 8.88], [-2.22, 6.65, 8.86], [-2.22, 6.64, 11.08], [-4.44, 4.44, 11.08], [-4.43, 6.65, 13.29], [-2.22, 4.43, 13.29], [-2.22, 6.65, 13.29], [-2.22, 6.65, 15.51], [-4.43, 4.43, 15.51], [-4.43, 6.65, 17.73], [-2.22, 4.43, 17.73], [-2.22, 6.65, 17.73], [-2.22, 6.65, 19.94], [-4.43, 4.43, 19.94], [-4.43, 6.65, 22.16], [-2.22, 4.43, 22.16], [-2.22, 6.65, 22.16], [-2.18, 6.63, 24.33], [-4.44, 4.41, 24.18], [-4.41, 7.13, 26.4], [-2.77, 4.41, 26.39], [-2.23, 6.6, 26.53], [-2.22, 11.08, 6.68], [-4.44, 8.87, 6.79], [-4.43, 11.09, 8.87], [-2.23, 8.87, 8.88], [-2.22, 11.08, 8.86], [-2.22, 11.08, 11.08], [-4.44, 8.87, 11.08], [-4.43, 11.08, 13.29], [-2.22, 8.87, 13.29], [-2.22, 11.08, 13.29], [-2.22, 11.08, 15.51], [-4.43, 8.87, 15.51], [-4.43, 11.08, 17.73], [-2.22, 8.87, 17.73], [-2.22, 11.08, 17.73], [-2.22, 11.08, 19.94], [-4.43, 8.87, 19.94], [-4.43, 11.08, 22.16], [-2.22, 8.87, 22.16], [-2.22, 11.08, 22.16], [-2.0, 10.93, 24.38], [-4.44, 8.87, 24.2], [-4.59, 10.97, 26.19], [-1.73, 8.81, 26.49], [-2.4, 10.92, 26.59], [-6.65, 6.65, 6.68], [4.42, 8.87, 6.79], [-0.0, 2.22, 8.87], [-6.66, 4.43, 8.88], [-6.65, 6.65, 8.86], [-6.65, 6.64, 11.08], [-0.0, 0.01, 11.08], [0.0, 2.22, 13.29], [-6.65, 4.43, 13.29], [-6.65, 6.65, 13.29], [-6.65, 6.65, 15.51], [0.0, 0.0, 15.51], [0.0, 2.22, 17.73], [-6.65, 4.43, 17.73], [-6.65, 6.65, 17.73], [-6.65, 6.65, 19.94], [0.0, 0.0, 19.94], [0.0, 2.22, 22.16], [-6.65, 4.43, 22.16], [-6.65, 6.65, 22.16], [-6.55, 6.83, 24.39], [4.36, 8.83, 24.38], [0.17, 2.21, 26.31], [-6.56, 4.23, 26.26], [-6.5, 6.42, 26.59], [2.22, 6.65, 6.68], [-0.01, 4.43, 6.79], [-0.0, 6.65, 8.87], [2.2, 4.43, 8.88], [2.22, 6.65, 8.86], [2.21, 6.64, 11.08], [-0.0, 4.44, 11.08], [0.0, 6.65, 13.29], [2.22, 4.43, 13.29], [2.22, 6.65, 13.29], [2.22, 6.65, 15.51], [0.0, 4.43, 15.51], [0.0, 6.65, 17.73], [2.22, 4.43, 17.73], [2.22, 6.65, 17.73], [2.22, 6.65, 19.94], [0.0, 4.43, 19.94], [0.0, 6.65, 22.16], [2.22, 4.43, 22.16], [2.22, 6.65, 22.16], [2.06, 6.45, 24.42], [-0.01, 4.42, 24.24], [-0.04, 6.12, 26.5], [2.24, 4.91, 28.84], [2.1, 6.7, 26.78], [-2.22, 2.22, 6.68], [-0.01, 8.87, 6.79], [-4.43, 2.22, 8.87], [2.2, 8.87, 8.88], [-2.22, 2.22, 8.86], [-2.22, 2.21, 11.08], [-0.0, 8.87, 11.08], [0.0, 11.08, 13.29], [2.22, 8.87, 13.29], [-2.22, 2.22, 13.29], [-2.22, 2.22, 15.51], [0.0, 8.87, 15.51], [0.0, 11.08, 17.73], [2.22, 8.87, 17.73], [-2.22, 2.22, 17.73], [-2.22, 2.22, 19.94], [0.0, 8.87, 19.94], [0.0, 11.08, 22.16], [2.22, 8.87, 22.16], [-2.22, 2.22, 22.16], [-2.36, 2.29, 24.4], [0.03, 8.79, 24.27], [-4.43, 2.42, 29.13], [2.18, 8.97, 26.29], [-2.05, 2.31, 26.65], [-2.23, 6.9, 47.15], [-3.34, 4.68, 46.26], [-0.02, 5.79, 46.26], [-3.34, 4.68, 44.47], [-0.01, 5.79, 44.47], [0.95, 4.26, 44.48], [-0.98, 7.32, 44.49], [1.52, 6.74, 44.47], [-1.54, 4.84, 44.47], [-3.34, 4.68, 42.7], [-0.01, 5.79, 42.7], [-2.22, 6.9, 41.28], [-1.12, 3.57, 41.28], [-3.33, 4.68, 39.89], [-0.01, 5.79, 39.89], [-3.33, 4.68, 38.11], [-0.01, 5.79, 38.11], [0.94, 4.26, 38.11], [-0.95, 7.32, 38.12], [1.52, 6.74, 38.12], [-1.54, 4.84, 38.11], [-3.33, 4.68, 36.34], [-0.01, 5.79, 36.34], [-2.22, 6.9, 34.95], [-1.12, 3.57, 34.95], [-3.22, 4.91, 33.48], [-0.22, 5.89, 33.49], [-3.34, 4.69, 31.74], [-0.0, 5.78, 31.74], [0.91, 4.26, 32.06], [-0.89, 7.34, 31.44], [1.52, 6.74, 31.93], [-1.55, 4.87, 31.53], [-3.52, 4.31, 30.0], [0.34, 5.61, 29.99], [-1.14, 3.5, 28.97], [-4.45, 2.46, 47.15], [-1.12, 9.12, 46.26], [-2.23, 1.36, 46.26], [-1.12, 9.12, 44.47], [-2.23, 1.36, 44.47], [3.17, 8.7, 44.48], [-3.19, 2.88, 44.49], [-0.7, 2.31, 44.47], [0.67, 9.27, 44.47], [-1.12, 9.11, 42.7], [-2.23, 1.36, 42.7], [-4.44, 2.46, 41.28], [1.1, 8.01, 41.28], [-1.12, 9.12, 39.89], [-2.23, 1.36, 39.89], [-1.12, 9.12, 38.11], [-2.22, 1.36, 38.11], [3.15, 8.69, 38.11], [-3.17, 2.89, 38.12], [-0.69, 2.3, 38.12], [0.68, 9.28, 38.11], [-1.12, 9.11, 36.34], [-2.22, 1.36, 36.34], [-4.44, 2.46, 34.95], [1.1, 8.01, 34.95], [-1.23, 8.91, 33.5], [-2.07, 1.27, 33.56], [-1.11, 9.11, 31.75], [-2.24, 1.36, 31.81], [3.1, 8.68, 31.55], [-3.15, 2.91, 32.07], [-0.7, 2.28, 31.64], [0.67, 9.26, 31.96], [-0.94, 9.44, 30.01], [-2.54, 1.52, 30.08], [1.19, 8.0, 29.08], [2.2, 4.68, 47.15], [1.09, 2.47, 46.26], [-4.45, 8.0, 46.26], [1.09, 2.47, 44.47], [-4.45, 8.01, 44.47], [-3.48, 6.48, 44.48], [-5.41, 9.53, 44.49], [-2.92, 8.96, 44.47], [-5.98, 7.06, 44.47], [1.09, 2.47, 42.7], [-4.45, 8.01, 42.7], [2.21, 4.68, 41.28], [-5.55, 5.79, 41.28], [1.1, 2.47, 39.89], [-4.44, 8.01, 39.89], [1.1, 2.47, 38.11], [-4.44, 8.01, 38.11], [-3.5, 6.47, 38.11], [-5.39, 9.54, 38.12], [-2.91, 8.95, 38.12], [-5.97, 7.06, 38.11], [1.1, 2.46, 36.34], [-4.44, 8.01, 36.34], [2.21, 4.68, 34.95], [-5.55, 5.79, 34.95], [1.03, 2.28, 33.53], [-4.23, 7.88, 33.47], [1.1, 2.48, 31.77], [-4.46, 8.01, 31.72], [-3.57, 6.46, 31.4], [-5.35, 9.55, 32.07], [-2.9, 8.92, 31.54], [-5.97, 7.06, 31.9], [1.2, 2.82, 30.04], [-4.8, 8.23, 29.99], [-5.65, 5.83, 29.08], [-0.02, 0.25, 47.15], [3.31, 6.9, 46.26], [-6.67, 3.57, 46.26], [3.31, 6.9, 44.47], [-6.66, 3.57, 44.47], [-1.27, 10.91, 44.48], [-7.63, 5.1, 44.49], [-5.13, 4.52, 44.47], [-3.76, 11.49, 44.47], [3.31, 6.9, 42.7], [-6.66, 3.58, 42.7], [-0.01, 0.25, 41.28], [-3.33, 10.22, 41.28], [3.32, 6.9, 39.89], [-6.66, 3.57, 39.89], [3.32, 6.9, 38.11], [-6.66, 3.57, 38.11], [-1.28, 10.91, 38.11], [-7.6, 5.11, 38.12], [-5.13, 4.52, 38.12], [-3.76, 11.49, 38.11], [3.32, 6.9, 36.34], [-6.66, 3.58, 36.34], [-0.01, 0.25, 34.95], [-3.33, 10.22, 34.95], [3.39, 7.07, 33.55], [-6.82, 3.66, 33.54], [3.31, 6.89, 31.8], [-6.64, 3.58, 31.79], [-1.3, 10.89, 32.04], [-7.55, 5.13, 31.5], [-5.12, 4.53, 31.95], [-3.76, 11.52, 31.65], [3.2, 6.6, 30.07], [-6.33, 3.41, 30.05], [-3.32, 10.29, 29.01]], "largest_force_eV_per_A": 0.071}, "notes_on_the_results": {"warnings": ["RbAlF₄'s bare levels, and so the dipole, are those of its partly filled plane, and may be far from a real surface's. So may the line-up, where the crystals hardly bond.", "The joined cell has rearranged, moving an atom of Na in Na₃OCl by 2.6 Å, and another search could end elsewhere.", "The crystals have begun to react or mix, and the values include that. These atoms have lost at least half of their shortest bonds to their own crystal, and are bonded to the other: 2 Na of Na₃OCl (from O to F)."]}, "run_times": ["structure search with the learned potential PET-MAD and D3 (269 atoms): 1,058 s on 16 vCPUs (AMD EPYC).", "r²SCAN+rVV10 potentials and edges of a bulk crystal in our DFT code, 2 runs (5 to 12 atoms): 4 to 7 s each on 16 vCPUs (AMD EPYC).", "HSE06 band edges of a bulk crystal in our DFT code, 2 runs (5 to 12 atoms): 7 to 9 s each on 16 vCPUs (AMD EPYC).", "r²SCAN+rVV10 relaxation of a slab in our DFT code, 5 runs (125 to 269 atoms): 29 to 680 s each on 16 vCPUs (AMD EPYC).", "r²SCAN+rVV10 single point of a slab in our DFT code, 5 runs (125 to 269 atoms): 21 to 271 s each on 16 vCPUs (AMD EPYC, Intel Xeon)."]}